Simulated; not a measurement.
{"film": "amorphous Ga–Sn oxide (Ga:Sn = 1:1)", "defect": "one H in an oxygen vacancy", "series": "Single H atoms in oxygen vacancies in amorphous Ga–Sn oxide (Ga:Sn = 1:1), from site to site", "method": "Plane-wave PAW DFT in our DFT code, at the one k-point (¼, ¼, ¼) and at the film's own fixed lattice. r²SCAN found the structures, with the middle of a smooth cutoff at 330 eV in the searches and then at 540 eV. HSE06, DD-PBE0 and HISS are single points at those structures, at 510 eV. DD-PBE0 has 1/ε∞ = 0.279 of exact exchange, by the film's calculated ε∞, and HISS is a double range-separated hybrid. An even number of electrons was relaxed without spin, and then tested for a lower magnetic state in r²SCAN, but in the hybrids only at saddles with a narrow gap. \"HSE06, relaxed\" is no single point, but has each structure converged again in HSE06. At each charge DFT relaxed starting structures about the site, and for a full shell that stayed there a learned potential proposed more. The lowest form at the site was taken, which needn't be the lowest in the cell. Where hops were searched, it then settled, step by step, into any lower minimum that it reaches with its electrons kept, either over less than 0.2 eV or, if that minimum is no hop away, by a way no higher than its lowest hop. Values are for the settled form unless they say otherwise. Only forms with the H on metal were searched, and a hydroxyl beside trapped electrons may lie lower, as one did by 1.1 eV in r²SCAN in a cell of amorphous SnO₂. Further electrons count as the defect's if a metal within 4.2 Å of the H has a good share of them, so their trap may be a new bond beside it. Some starts at −1 moved metals, an O or the H by 1 to 3 Å to make room for one, and how fast such a form arises is unknown. The learned potential followed up only the first round of those starts, and only where that gave a new or lower form. A hop moves an O or H by over 1.5 Å to another site, or changes what an H is bonded to. It keeps any trapped electrons at every minimum and saddle on its way, and in r²SCAN has a barrier back of at least 0.15 eV. Its barrier is r²SCAN's highest saddle over the start, with no zero-point energy or correction for images. Where it has several, those within 0.1 eV of that one were tested too, and some lower ones, as where its prefactor is large. Its rate adds the waiting time over any of them that lengthens the wait by a quarter or more in some method. An untested one may still be the slowest. A rate is along that one way, and counts no time in any minimum but the start. A hop's end may fall further. A single hop may be undone, so these aren't the activation energies of diffusion. Climbing-image nudged elastic bands (NEBs) ran towards the likeliest neighbouring minima. A saddle was sought at each hump, and any that converged was relaxed down both sides, until saddles, or NEBs with no hump, joined the two ends, or a few rounds had run. The lowest hops found are given, with each sort of end in turn. Rates are from harmonic transition-state theory with quantum modes and no thermal expansion, times Skodje and Truhlar's tunnelling factor for a parabolic barrier. A prefactor is one saddle's rate divided by exp(−barrier/kT), so it includes the zero-point energy, which the barrier leaves out. Every method's rate has r²SCAN's prefactor, in which any other mode within 15 cm⁻¹ of zero counts as 15. The modes are the whole cell's, at the lower cutoff. Structures and charges are r²SCAN's. A metal counts as bonded to O and to H within 2.35 and 2.2 Å for Ga and 2.6 and 2.35 Å for Sn. A bond to O is broken or made if it passes that by 0.15 Å on both sides. Coordinates are in Å from the O, the vacant site, the H or the middle of two H.", "film's_making": "The film is modelled by 6 cubic and periodic cells of 154 atoms, with no surface and no hydrogen of their own. They're fully oxidised (Ga at +3, Sn at +4), so no cation dopes them, and they have no carriers. A learned potential cooled each from a melt, at 30 K/ps from 1,900 to 700 K, at no pressure. Its cations began mixed at random, and cells so small can't show whether they would separate. r²SCAN relaxed the cells to zero pressure, though a cube keeps a shear stress, mostly of 1 to 2 GPa, and aged them: it put a vacancy (neutral, and +2) or a proton at each O, or a hydride beside each metal atom, relaxed, undid that and relaxed again, and kept forms that were over 0.04 eV lower with no O–O or metal–metal bond. A wider search can still find lower ones. A sputtered or ALD film isn't made so, and its structure may differ.", "known_errors": "A random sample of defects was repeated, across some tens of amorphous oxides of In or Sn with various other cations. At the same structures, 55 r²SCAN barriers differed in VASP by 0.04 eV (root mean square; 5% of their mean). Against the RPA at the same structures, 227 barriers differed by 14% of their mean in r²SCAN, 8% in HSE06, 7% in DD-PBE0 and 18% in HISS (root mean squares). On average r²SCAN's were 7% lower, and HISS's 7% higher. The following tests are of the same methods in amorphous In–Ga–Zn oxides, and not in this film. At 34 sites r²SCAN's search was repeated with twice the effort and another seed. Of their 50 lowest barriers, 37 stayed within 0.05 eV. The rest moved by a median of 24%, and three several-fold, mostly as the defect began in another form. At the full cutoff and with opposite finite differences, 12 hops' r²SCAN prefactors moved by 0.08 of a decade (root mean square; 20%), but the harmonic approximation itself wasn't tested. Converged again in cells eight times as large, in r²SCAN at the lower cutoff, 61 barriers moved by 0.10 eV (root mean square; 12% of their mean), and most where the defect rearranges the film widely. Nine more had saddles whose filled level lay over r²SCAN's conduction edge or within 0.3 eV of it, and at least four of those ionised. Even with their electrons kept at the defect, the nine fell by 25% on average (17% in HSE06 at those structures), and two by over 75%.", "lab_check": "Nothing that this method gives for defects in this film has been checked against measurements. Against six measured amorphous oxides with Sn or Mg, HSE06's gaps were on average 31% too narrow, and HISS's and DD-PBE0's 12 and 15% off (root mean squares). What follows is of the same method in oxides of In, Ga and Zn alone. We found no measured barrier or rate that is known to be this defect's, so these values are unchecked. Models of films' anneals and transistors' drift that were built on like calculations have missed their tests against measurements.", "cell": {"atoms": "Ga28 Sn28 O98", "side_Å": 12.4, "film's_density_g/cm³": 5.95}, "site": "cell 1, site 95 (GaSn2), an O that was chosen at random, apart from its cell's others", "charges": [{"charge": "+1", "start": {"vacant_O_site_in_the_perfect_film": {"its_metals_(and_how_many_O_each_has)": "Sn at 1.99 Å (6 O), Sn at 2.00 Å (6 O), Ga at 2.17 Å (5 O)", "Bader_charge_e": -1.28, "electron's_potential_energy_over_the_mean_at_O_eV": 0.02}, "hydrogen_is": "H on metal", "hydrogen": [{"nearest_O_Å": 2.77, "its_metals": "Sn at 1.83 Å (5 O), Sn at 1.87 Å (5 O)", "Bader_charge_e": -0.42}]}, "search": "36 relaxations at neighbouring places, 26 NEBs and 30 saddles", "hops": [{"hop": "from H on metal to a hydroxyl", "saddles_on_the_way": 1, "H_moves_Å": [2.76], "film's_change": {"furthest_move": "O by 0.69 Å", "move_over_0.5_Å": "1 O", "bonds_broken": "2 Sn–O", "bonds_made": "2 Sn–O"}, "saddle": {"its_unstable_mode_moves_most": "H", "hydrogen": [{"nearest_O_Å": 1.534, "its_metals": "Sn at 2.01 Å (5 O), Sn at 2.08 Å (5 O)", "Bader_charge_e": -0.05}], "atoms_within_3.5_Å_of_the_moving_H_xyz": "H 0.00 0.00 0.00; O 0.75 -0.62 1.19; Sn -0.97 -1.61 0.73; Sn -1.15 0.63 -1.62; O 0.01 2.40 -1.37; O 2.37 0.79 -1.52; O 0.04 -2.94 -0.66; O -2.37 2.04 -0.71; O 0.05 -0.03 -3.21; O -2.63 -0.95 1.59; O 0.25 1.52 2.92; Sn 1.99 0.38 2.65; O 2.95 1.27 1.10; O -2.15 -1.08 -2.53", "imaginary_wavenumber_cm⁻¹": 1248}, "end": {"hydrogen_is": "a hydroxyl", "hydrogen": [{"nearest_O_Å": 0.976, "next_O_Å": 2.02, "between_those_O_Å": 2.95, "nearest_O's_metals": "Sn at 2.20 Å (6 O), Sn at 2.30 Å (5 O)", "Bader_charge_e": 0.58}], "trapped_electrons": {"of_the_highest_filled_level": "Sn with 5 O has 16% (and gains 0.65 e), Sn with 5 O has 12% (and gains 0.53 e)", "closest_of_those_metals": "Sn–Sn at 2.92 Å, against 3.45 in the perfect film"}}, "end_over_the_start_eV": {"r²SCAN": -1.29, "HSE06": -1.38, "DD-PBE0": -1.37, "HISS": -1.31, "HSE06, relaxed": -1.39}, "barrier_eV": {"r²SCAN": 1.03, "HSE06": 1.04, "DD-PBE0": 1.07, "HISS": 1.22, "HSE06, relaxed": 1.04}, "barrier's_range_across_methods": {"eV": 0.18, "percent_of_their_mean": 17}, "zero-point_change_eV": -0.08, "rates": {"100 °C": {"prefactor_THz": 360.0, "log10_of_the_rate_per_second": {"r²SCAN": 0.6, "HSE06": 0.6, "DD-PBE0": 0.1, "HISS": -1.9, "HSE06, relaxed": 0.5}, "range_in_decades": 2.5, "H's_rate_over_D's": 4.1}, "250 °C": {"prefactor_THz": 110.0, "log10_of_the_rate_per_second": {"r²SCAN": 4.1, "HSE06": 4.1, "DD-PBE0": 3.7, "HISS": 2.3, "HSE06, relaxed": 4.0}, "range_in_decades": 1.8, "H's_rate_over_D's": 2.3}, "400 °C": {"prefactor_THz": 74.0, "log10_of_the_rate_per_second": {"r²SCAN": 6.1, "HSE06": 6.1, "DD-PBE0": 5.8, "HISS": 4.8, "HSE06, relaxed": 6.1}, "range_in_decades": 1.4, "H's_rate_over_D's": 1.9}}}, {"hop": "from H on metal to a hydroxyl", "saddles_on_the_way": 2, "H_moves_Å": [3.0], "film's_change": {"furthest_move": "Ga by 1.25 Å", "move_over_0.5_Å": "1 Ga and 1 O", "bonds_broken": "3 Ga–O", "bonds_made": "1 Ga–O"}, "saddle": {"its_unstable_mode_moves_most": "H", "hydrogen": [{"nearest_O_Å": 1.62, "its_metals": "Sn at 1.82 Å (4 O), Sn at 2.01 Å (5 O)", "Bader_charge_e": -0.18}], "atoms_within_3.5_Å_of_the_moving_H_xyz": "H 0.00 0.00 0.00; O -0.70 -0.44 -1.39; Sn 0.39 1.72 -0.43; Sn 0.57 -0.87 1.72; O -1.09 -1.93 1.03; O 1.33 -2.13 0.24; O 1.56 0.81 -1.86; O -2.87 -0.08 0.39; Sn -2.27 -1.58 -0.95; O -0.91 -0.16 2.86; O -0.77 2.16 -2.00; O -0.84 2.96 0.60; Sn -0.24 0.55 -3.12; O 2.61 -0.68 2.15; Ga -0.01 -3.47 0.16", "imaginary_wavenumber_cm⁻¹": 1072}, "end": {"hydrogen_is": "a hydroxyl", "hydrogen": [{"nearest_O_Å": 0.98, "next_O_Å": 1.83, "between_those_O_Å": 2.73, "nearest_O's_metals": "Sn at 2.09 Å (6 O), Sn at 2.13 Å (6 O)", "Bader_charge_e": 0.62}], "trapped_electrons": {"in_a_bond_or_lone_pair_whose_level_is_mixed_with_r²SCAN's_highest_valence_state,_or_lies_under_it": "Sn with 4 O (and gains 0.70 e), Sn with 5 O (and gains 0.50 e)", "closest_of_those_metals": "Sn–Sn at 2.90 Å, against 3.45 in the perfect film"}}, "end_over_the_start_eV": {"r²SCAN": -1.43, "HSE06": -1.62, "DD-PBE0": -1.64, "HISS": -1.69, "HSE06, relaxed": -1.62}, "barrier_eV": {"r²SCAN": 1.27, "HSE06": 1.21, "DD-PBE0": 1.22, "HISS": 1.25, "HSE06, relaxed": 1.22}, "barrier's_range_across_methods": {"eV": 0.06, "percent_of_their_mean": 4}, "zero-point_change_eV": -0.03, "rates": {"100 °C": {"prefactor_THz": 110.0, "log10_of_the_rate_per_second": {"r²SCAN": -3.1, "HSE06": -2.4, "DD-PBE0": -2.4, "HISS": -2.9, "HSE06, relaxed": -2.4}, "range_in_decades": 0.7, "H's_rate_over_D's": 2.6}, "250 °C": {"prefactor_THz": 66.0, "log10_of_the_rate_per_second": {"r²SCAN": 1.6, "HSE06": 2.1, "DD-PBE0": 2.1, "HISS": 1.7, "HSE06, relaxed": 2.1}, "range_in_decades": 0.5, "H's_rate_over_D's": 1.9}, "400 °C": {"prefactor_THz": 55.0, "log10_of_the_rate_per_second": {"r²SCAN": 4.2, "HSE06": 4.7, "DD-PBE0": 4.6, "HISS": 4.4, "HSE06, relaxed": 4.6}, "range_in_decades": 0.4, "H's_rate_over_D's": 1.6}}}, {"hop": "from H on metal to a hydroxyl", "saddles_on_the_way": 2, "H_moves_Å": [2.3], "film's_change": {"furthest_move": "Ga by 1.31 Å", "move_over_0.5_Å": "1 Ga", "bonds_broken": "2 Ga–O", "bonds_made": "1 Ga–O"}, "saddle": {"its_unstable_mode_moves_most": "H", "hydrogen": [{"nearest_O_Å": 1.618, "its_metals": "Sn at 2.09 Å (5 O), Sn at 2.31 Å (5 O)", "Bader_charge_e": -0.04}], "atoms_within_3.5_Å_of_the_moving_H_xyz": "H 0.00 0.00 0.00; O -0.59 0.93 1.18; Sn 0.29 -2.07 -0.13; Sn -0.04 0.27 -2.29; O -1.29 -1.68 1.09; O -1.26 1.66 -1.43; Ga -2.04 1.65 0.20; O 1.25 1.89 -1.80; Sn -1.89 -0.24 2.42; O 2.37 -2.00 0.33; O 1.79 1.01 2.43; Ga 0.62 2.46 2.01; O -3.17 0.26 0.79; Ga -0.02 3.16 -1.25", "imaginary_wavenumber_cm⁻¹": 1243}, "end": {"hydrogen_is": "a hydroxyl", "hydrogen": [{"nearest_O_Å": 0.97, "next_O_Å": 2.33, "between_those_O_Å": 2.71, "nearest_O's_metals": "Ga at 1.96 Å (4 O), Sn at 2.15 Å (6 O), Ga at 2.22 Å (5 O)", "Bader_charge_e": 0.59}], "trapped_electrons": {"of_the_highest_filled_level": "Sn with 5 O has 14% (and gains 0.60 e), Sn with 5 O has 14% (and gains 0.59 e)", "closest_of_those_metals": "Sn–Sn at 2.90 Å, against 3.45 in the perfect film"}}, "end_over_the_start_eV": {"r²SCAN": -0.59, "HSE06": -0.71, "DD-PBE0": -0.72, "HISS": -0.68, "HSE06, relaxed": -0.71}, "barrier_eV": {"r²SCAN": 1.29, "HSE06": 1.36, "DD-PBE0": 1.41, "HISS": 1.65, "HSE06, relaxed": 1.36}, "barrier's_range_across_methods": {"eV": 0.35, "percent_of_their_mean": 25}, "zero-point_change_eV": -0.1, "rates": {"100 °C": {"prefactor_THz": 1500.0, "log10_of_the_rate_per_second": {"r²SCAN": -2.3, "HSE06": -3.2, "DD-PBE0": -3.9, "HISS": -7.1, "HSE06, relaxed": -3.2}, "range_in_decades": 4.8, "H's_rate_over_D's": 4.2}, "250 °C": {"prefactor_THz": 450.0, "log10_of_the_rate_per_second": {"r²SCAN": 2.2, "HSE06": 1.6, "DD-PBE0": 1.1, "HISS": -1.2, "HSE06, relaxed": 1.5}, "range_in_decades": 3.4, "H's_rate_over_D's": 2.3}, "400 °C": {"prefactor_THz": 280.0, "log10_of_the_rate_per_second": {"r²SCAN": 4.8, "HSE06": 4.3, "DD-PBE0": 3.9, "HISS": 2.1, "HSE06, relaxed": 4.3}, "range_in_decades": 2.7, "H's_rate_over_D's": 1.9}}}]}], "note_on_the_runs": "A run of rough relaxations has up to four, with the time of all and the steps of the longest.", "run_times": ["rough r²SCAN relaxations of a search, in our DFT code, 9 runs (154 atoms): 380 to 945 s each on 4 vCPUs (AMD EPYC, Intel Xeon).", "rough r²SCAN bands, with their saddles and descents, in our DFT code, 26 runs (154 atoms): 170 to 2,665 s each on 4 vCPUs (AMD EPYC, Intel Xeon).", "r²SCAN saddle search and single point, in our DFT code, 3 runs (154 atoms): 159 to 316 s each on 8 vCPUs (AMD EPYC, Intel Xeon).", "single points in HSE06, DD-PBE0, HISS, with the search for lower states, in our DFT code, 6 runs (154 atoms): 522 to 886 s each on 16 vCPUs (AMD EPYC, Intel Xeon).", "HSE06 saddle search and single point, in our DFT code, 3 runs (154 atoms): 485 to 893 s each on 16 vCPUs (AMD EPYC, Intel Xeon).", "r²SCAN relaxation and single point, in our DFT code, 3 runs (154 atoms): 142 to 376 s each on 8 vCPUs (AMD EPYC, Intel Xeon).", "HSE06 relaxation and single point, in our DFT code, 3 runs (154 atoms): 381 to 463 s each on 16 vCPUs (AMD EPYC, Intel Xeon).", "the whole cell's rough r²SCAN force constants, by finite differences, in our DFT code, 4 runs (154 atoms): 147 to 171 s each on one H100."]}